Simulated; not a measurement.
{"material": "Fm-3m NiO(100) on P3₁21 Te(10-10)", "family": "junctions of semiconductors and insulators", "design": {"substrate": "Te", "film": "NiO", "fit": 1}, "method": "One abrupt interface between two stoichiometric slabs in vacuum, at 0 K, with the film strained to the substrate. Indices are on the axes of each space group's standard setting. Each crystal was relaxed beforehand in r²SCAN+rVV10 in VASP. The learned potential PET-MAD ranked its faces and endings, and with D3 chose the arrangement, and but for magnetic metals and some other magnets set the film's thinning and inner displacements and each slab's far face, which DFT holds as they are. r²SCAN+rVV10 in our DFT code (PAW, 480 eV, dipole correction) relaxed up to 6 Å on each side of the interface, and the same atoms of each slab alone, for up to three pairs of endings. The values are those of the pair with the highest work of separation less the cost of its two cuts, which is the potential's less what the bare slabs gain in DFT. Band edges are those of the unstrained bulk crystals in HSE06, plus any spin–orbit shift from r²SCAN in VASP, lined up by the atoms' potentials in each slab's middle, and followed to the interface along any field there.", "check_against_measurements": {"summary": "The valence offsets were compared with published measurements on 103 pairs, whatever face was measured, and the conduction offsets on 40, many of them derived from measured gaps. They were 0.91 and 0.93 eV off (root mean square). Half of the valence offsets were within 0.38 eV, but 19 missed by over 1 eV, and the worst by 3.9 eV. Sorted afterwards, those with a face that is said to be made neutral by a partly filled plane, or with a warning of a field, did no better than predicting no change, and those with a gap of over 6 eV were about 1.2 eV off. The work and the dipole are unchecked. About a fifth of the library was added after this comparison: most of its magnets, ordered alloys and semimetals, every crystal of over 24 atoms, and those with Pr, Nd or a noble gas.", "properties": {"valence offset": {"bar": "missed, with a mean error in a change of 0.92 eV, against a bar of 0.35 and 1.76 for predicting no change", "least_change_taken_as_resolved": "0.95 eV"}, "conduction offset": {"bar": "missed, with a mean error in a change of 0.70 eV, against a bar of 0.35 and 1.42 for predicting no change", "least_change_taken_as_resolved": "0.95 eV"}}}, "known_limit": "Our DFT code often warns that a k-mesh, which is shifted off Γ, lacks the crystal's symmetry. For 107 bulk crystals with that warning, the HSE06 gaps were within 0.1 eV of VASP's. Its effect on the slabs is untested.", "warnings": ["HSE06 can miss a magnet's gap by over 1 eV. It makes those of iron(III)'s and chromium(III)'s oxides too wide, and those of manganese(II)'s compounds too narrow.", "Nothing tests how far the two crystals would react in time, or whether this interface could be grown. Other faces, endings or oxygen contents can give very different values."], "substrate": {"formula": "Te", "space_group": "P3_121", "lattice_lengths_A": [4.467, 4.467, 5.95], "face": "(10-10)", "cells_in_the_ending": 1, "outer_planes_before_relaxing": "Te, Te at 1.0 Å, Te at 2.1 Å", "hse06_gap_eV": 0.41, "r2scan_rvv10_gap_without_spin_orbit_coupling_eV": 0.34, "spin_orbit_coupling_included": true, "bare_ionisation_energy_eV": 4.7, "bare_electron_affinity_eV": 4.29}, "film": {"formula": "NiO", "space_group": "Fm-3m", "lattice_lengths_A": [4.149, 4.149, 4.149], "face": "(100)", "cells_in_the_ending": 1, "outer_planes_before_relaxing": "Ni₂O₂, Ni₂O₂ at 2.1 Å", "on_the_relaxed_bare_face": "each element's outermost atom lies at a depth of 0.0 Å for O and 0.0 Å for Ni", "space_group_note": "The group is that without the spins. The cell was relaxed in a magnetic order of lower symmetry.", "note": "The lattice lengths are the unstrained crystal's, and the bare levels the strained film's.", "hse06_gap_eV": 4.63, "r2scan_rvv10_gap_without_spin_orbit_coupling_eV": 2.4, "spin_orbit_coupling_included": false, "bare_ionisation_energy_eV": 6.08, "bare_electron_affinity_eV": 1.46}, "fit": "3 cells of NiO(100) on 2 of Te(10-10), with [01-1] along [0001], in 53.2 Å² and 144 atoms; the film is strained by +1.5% and +1.4% in the plane and −0.5% along its normal", "values": {"valence_offset_eV": -1.32, "conduction_offset_eV": 2.9, "work_of_separation_J_per_m2": 0.6, "shortest_distance_across_A": 2.71, "interface_dipole_eV": 0.07, "alignment": "straddling (type I), with the lower conduction edge in Te and the higher valence edge in Te"}, "standard_errors": {}, "definitions": {"valence_offset_eV": "The film's valence edge less the substrate's.", "conduction_offset_eV": "The film's conduction edge less the substrate's.", "work_of_separation_J_per_m2": "The energy to part the interface into two relaxed slabs, with the film still strained.", "shortest_distance_across_A": "The shortest distance between an atom of the substrate and one of the film.", "interface_dipole_eV": "How far joining raises the film's levels against the substrate's, from where a common vacuum level puts them."}, "search": ["the learned potential PET-MAD, with D3's dispersion, relaxed 32 placings, and has a work of separation of 0.55 J/m² for this one", "Te ends, before relaxing and in one cell of its face, in Te, Te at 1.0 Å, Te at 2.1 Å", "NiO ends, before relaxing and in one cell of its face, in Ni₂O₂, Ni₂O₂ at 2.1 Å", "the potential has no spin, and was given Mg in place of Ni"], "other_endings": [], "bonding": "shortest distance across 2.71 Å (Ni–Te, the film's atom first); contacts within 1.17 times their covalent radii and 0.7 Å of both atoms' shortest: Ni–Te 5.6 per nm² at 2.71–3.00 Å", "magnetism": ["bulk NiO is antiferromagnetic, with 1.6 µB on Ni, which came lowest from 3 collinear starts in VASP's r²SCAN before it was relaxed, by 170 meV for each magnetic atom; longer and non-collinear orders weren't tried, and the real crystal's may differ", "in our DFT code's spheres, which differ from VASP's, its magnetic atoms nearest the interface have 1.5 to 1.6 µB on Ni, against 1.6 µB on Ni at the bare face; inside the slab they have 1.6 µB on Ni", "NiO's cells are counted as magnetic ones, and its slab's moments needn't cancel", "with spins started as in the bulk, the joined cell has 0.0 µB, and its parts 0.0"], "moments_of_the_structures_atoms_bohr_magnetons": [-0.0, -0.0, -0.0, -0.0, -0.0, -0.0, -0.0, -0.0, -0.0, -0.0, -0.0, 0.0, -0.0, -0.0, -0.0, -0.03, 0.0, -0.01, -0.0, -0.0, -0.0, -0.0, -0.0, -0.0, -0.0, -0.0, -0.0, -0.0, -0.0, 0.0, -0.0, -0.0, -0.0, -0.03, 0.0, -0.01, 1.58, 0.06, -1.58, -0.06, 1.59, -0.03, -1.59, 0.03, 1.57, 0.0, -1.57, -0.0, 1.58, -0.0, -1.58, 0.0, 1.57, -0.0, -1.57, 0.0, 1.57, 0.0, -1.57, -0.0, 1.57, -0.01, -1.56, 0.01, 1.56, 0.04, -1.56, -0.02, 1.55, -0.06, -1.53, 0.05, 1.58, 0.06, -1.58, -0.06, 1.59, -0.03, -1.59, 0.03, 1.57, 0.0, -1.57, -0.0, 1.58, -0.0, -1.58, 0.0, 1.57, -0.0, -1.57, 0.0, 1.57, 0.0, -1.57, -0.0, 1.56, -0.0, -1.56, 0.0, 1.56, 0.04, -1.56, -0.04, 1.55, -0.04, -1.53, 0.04, 1.58, 0.06, -1.58, -0.06, 1.59, -0.03, -1.59, 0.03, 1.57, 0.0, -1.57, -0.0, 1.58, -0.0, -1.58, 0.0, 1.57, -0.0, -1.57, 0.0, 1.57, 0.0, -1.57, -0.0, 1.57, -0.01, -1.57, 0.01, 1.57, 0.03, -1.56, -0.03, 1.56, -0.05, -1.54, 0.05], "structure": {"cell_A": [[0.0, 5.95, 0.0], [-8.933, 0.0, 0.0], [0.0, 0.0, 56.0]], "symbols": "Te Te Te Te Te Te Te Te Te Te Te Te Te Te Te Te Te Te Te Te Te Te Te Te Te Te Te Te Te Te Te Te Te Te Te Te Ni O Ni O Ni O Ni O Ni O Ni O Ni O Ni O Ni O Ni O Ni O Ni O Ni O Ni O Ni O Ni O Ni O Ni O Ni O Ni O Ni O Ni O Ni O Ni O Ni O Ni O Ni O Ni O Ni O Ni O Ni O Ni O Ni O Ni O Ni O Ni O Ni O Ni O Ni O Ni O Ni O Ni O Ni O Ni O Ni O Ni O Ni O Ni O Ni O Ni O Ni O Ni O Ni O Ni O", "substrate_atoms": 36, "positions_from_the_learned_potential_A": [[-1.72, 5.84, 7.51], [-3.4, 1.9, 8.42], [-1.65, 3.88, 9.54], [-3.89, 5.94, 11.43], [-1.18, 1.98, 12.44], [-3.87, 3.97, 13.47], [-1.64, 0.0, 15.29], [-3.42, 1.98, 16.31], [-1.64, 3.97, 17.34], [-3.87, 0.0, 19.15], [-1.18, 1.98, 20.18], [-3.87, 3.97, 21.21], [-1.64, 0.0, 23.02], [-3.42, 1.98, 24.05], [-1.66, 3.97, 25.06], [-3.83, 0.09, 26.93], [-1.12, 2.04, 28.09], [-3.96, 4.11, 28.96], [-6.18, 5.84, 7.51], [-7.86, 1.9, 8.42], [-6.12, 3.88, 9.54], [-8.36, 5.94, 11.43], [-5.65, 1.98, 12.44], [-8.34, 3.97, 13.47], [-6.11, 0.0, 15.29], [-7.88, 1.98, 16.31], [-6.11, 3.97, 17.34], [-8.34, 0.0, 19.15], [-5.65, 1.98, 20.18], [-8.34, 3.97, 21.21], [-6.11, 0.0, 23.02], [-7.88, 1.98, 24.05], [-6.13, 3.98, 25.07], [-8.34, 0.13, 26.88], [-5.58, 1.99, 28.08], [-8.24, 4.05, 28.82], [-8.39, 1.46, 48.47], [-0.95, 2.95, 48.49], [-8.39, 4.43, 48.47], [-0.95, 5.92, 48.49], [-0.95, 2.95, 46.39], [-8.39, 4.43, 46.37], [-0.95, 5.92, 46.39], [-8.39, 1.46, 46.37], [-8.39, 4.43, 44.3], [-0.95, 5.92, 44.29], [-8.39, 1.46, 44.3], [-0.94, 2.95, 44.29], [-0.94, 5.92, 42.21], [-8.39, 1.46, 42.21], [-0.94, 2.95, 42.21], [-8.39, 4.43, 42.21], [-8.39, 1.46, 40.15], [-0.94, 2.95, 40.15], [-8.39, 4.44, 40.15], [-0.94, 5.93, 40.15], [-0.94, 2.96, 38.08], [-8.39, 4.44, 38.08], [-0.94, 5.93, 38.08], [-8.39, 1.47, 38.08], [-8.39, 4.44, 35.98], [-0.94, 5.93, 36.02], [-8.39, 1.47, 35.98], [-0.94, 2.96, 36.02], [-0.94, 5.93, 33.9], [-8.39, 1.47, 33.93], [-0.95, 2.96, 33.9], [-8.39, 4.44, 33.93], [-8.4, 1.47, 31.81], [-0.95, 2.95, 31.85], [-8.4, 4.45, 31.78], [-0.95, 5.94, 31.84], [-2.44, 1.46, 48.47], [-3.92, 2.95, 48.49], [-2.44, 4.43, 48.47], [-3.92, 5.92, 48.49], [-3.93, 2.95, 46.39], [-2.44, 4.43, 46.37], [-3.92, 5.92, 46.39], [-2.44, 1.46, 46.37], [-2.43, 4.43, 44.3], [-3.92, 5.92, 44.29], [-2.43, 1.46, 44.3], [-3.92, 2.95, 44.29], [-3.92, 5.92, 42.21], [-2.43, 1.46, 42.21], [-3.92, 2.95, 42.21], [-2.43, 4.43, 42.21], [-2.43, 1.46, 40.15], [-3.92, 2.95, 40.15], [-2.43, 4.44, 40.15], [-3.92, 5.93, 40.15], [-3.92, 2.96, 38.08], [-2.43, 4.44, 38.08], [-3.92, 5.93, 38.08], [-2.43, 1.47, 38.08], [-2.43, 4.44, 35.98], [-3.92, 5.93, 36.02], [-2.43, 1.47, 35.98], [-3.92, 2.96, 36.02], [-3.93, 5.93, 33.89], [-2.43, 1.47, 33.94], [-3.93, 2.95, 33.89], [-2.44, 4.44, 33.93], [-2.43, 1.46, 31.81], [-3.92, 2.94, 31.84], [-2.43, 4.44, 31.82], [-3.91, 5.94, 31.84], [-5.41, 1.46, 48.47], [-6.9, 2.95, 48.49], [-5.41, 4.43, 48.47], [-6.9, 5.92, 48.49], [-6.9, 2.95, 46.39], [-5.41, 4.43, 46.37], [-6.9, 5.92, 46.39], [-5.41, 1.46, 46.37], [-5.41, 4.43, 44.3], [-6.9, 5.92, 44.29], [-5.41, 1.46, 44.3], [-6.9, 2.95, 44.29], [-6.9, 5.92, 42.21], [-5.41, 1.46, 42.21], [-6.9, 2.95, 42.21], [-5.41, 4.43, 42.21], [-5.41, 1.46, 40.15], [-6.9, 2.95, 40.15], [-5.41, 4.44, 40.15], [-6.9, 5.93, 40.15], [-6.9, 2.96, 38.08], [-5.41, 4.44, 38.08], [-6.9, 5.93, 38.08], [-5.41, 1.47, 38.08], [-5.41, 4.44, 35.98], [-6.9, 5.93, 36.01], [-5.41, 1.47, 35.98], [-6.9, 2.96, 36.01], [-6.9, 5.93, 33.88], [-5.42, 1.47, 33.93], [-6.9, 2.96, 33.88], [-5.41, 4.44, 33.92], [-5.42, 1.46, 31.77], [-6.9, 2.95, 31.82], [-5.41, 4.45, 31.78], [-6.9, 5.94, 31.82]], "relaxed_positions_A": [[-1.72, 5.84, 7.51], [-3.4, 1.9, 8.42], [-1.65, 3.88, 9.54], [-3.89, 5.94, 11.43], [-1.18, 1.98, 12.44], [-3.87, 3.97, 13.47], [-1.64, 0.0, 15.29], [-3.42, 1.98, 16.31], [-1.64, 3.97, 17.34], [-3.87, 0.0, 19.15], [-1.18, 1.98, 20.18], [-3.87, 3.97, 21.21], [-1.64, 0.0, 23.02], [-3.42, 1.98, 24.05], [-1.68, 3.97, 25.07], [-3.86, 0.04, 27.17], [-1.17, 2.05, 28.25], [-4.02, 4.11, 29.28], [-6.18, 5.84, 7.51], [-7.86, 1.9, 8.42], [-6.12, 3.88, 9.54], [-8.36, 5.94, 11.43], [-5.65, 1.98, 12.44], [-8.34, 3.97, 13.47], [-6.11, 0.0, 15.29], [-7.88, 1.98, 16.31], [-6.11, 3.97, 17.34], [-8.34, 0.0, 19.15], [-5.65, 1.98, 20.18], [-8.34, 3.97, 21.21], [-6.11, 0.0, 23.02], [-7.88, 1.98, 24.05], [-6.15, 3.99, 25.09], [-8.39, 0.11, 27.1], [-5.59, 1.99, 28.24], [-8.24, 4.04, 29.06], [-8.4, 1.44, 48.33], [-0.95, 2.93, 48.35], [-8.39, 4.42, 48.33], [-0.95, 5.91, 48.35], [-0.95, 2.93, 46.25], [-8.4, 4.42, 46.23], [-0.95, 5.9, 46.25], [-8.39, 1.44, 46.23], [-8.39, 4.42, 44.16], [-0.95, 5.9, 44.15], [-8.39, 1.44, 44.16], [-0.95, 2.93, 44.15], [-0.95, 5.9, 42.07], [-8.39, 1.44, 42.07], [-0.95, 2.93, 42.07], [-8.39, 4.42, 42.07], [-8.39, 1.45, 40.01], [-0.95, 2.93, 40.01], [-8.39, 4.42, 40.01], [-0.95, 5.91, 40.01], [-0.95, 2.94, 37.94], [-8.39, 4.43, 37.94], [-0.95, 5.91, 37.94], [-8.39, 1.45, 37.94], [-8.39, 4.43, 35.88], [-0.95, 5.92, 35.89], [-8.39, 1.46, 35.89], [-0.95, 2.95, 35.89], [-0.95, 5.93, 33.83], [-8.39, 1.47, 33.84], [-0.95, 2.96, 33.83], [-8.39, 4.44, 33.81], [-8.4, 1.47, 31.8], [-0.96, 2.96, 31.82], [-8.41, 4.46, 31.73], [-0.96, 5.95, 31.81], [-2.44, 1.44, 48.33], [-3.93, 2.93, 48.35], [-2.44, 4.42, 48.33], [-3.93, 5.91, 48.35], [-3.93, 2.93, 46.25], [-2.44, 4.42, 46.23], [-3.93, 5.9, 46.25], [-2.44, 1.44, 46.23], [-2.44, 4.42, 44.16], [-3.93, 5.9, 44.15], [-2.44, 1.44, 44.16], [-3.93, 2.93, 44.15], [-3.93, 5.9, 42.07], [-2.44, 1.44, 42.07], [-3.93, 2.93, 42.07], [-2.44, 4.42, 42.07], [-2.44, 1.45, 40.01], [-3.93, 2.93, 40.01], [-2.44, 4.42, 40.01], [-3.93, 5.91, 40.01], [-3.93, 2.94, 37.94], [-2.44, 4.43, 37.94], [-3.93, 5.91, 37.94], [-2.44, 1.45, 37.94], [-2.44, 4.43, 35.89], [-3.93, 5.92, 35.89], [-2.44, 1.46, 35.89], [-3.93, 2.95, 35.89], [-3.93, 5.93, 33.83], [-2.44, 1.47, 33.84], [-3.93, 2.95, 33.82], [-2.44, 4.44, 33.83], [-2.42, 1.48, 31.8], [-3.92, 2.94, 31.8], [-2.41, 4.46, 31.8], [-3.9, 5.96, 31.81], [-5.42, 1.44, 48.33], [-6.91, 2.93, 48.35], [-5.42, 4.42, 48.33], [-6.91, 5.91, 48.35], [-6.91, 2.93, 46.25], [-5.42, 4.42, 46.23], [-6.91, 5.9, 46.25], [-5.42, 1.44, 46.23], [-5.42, 4.42, 44.16], [-6.9, 5.9, 44.15], [-5.42, 1.44, 44.16], [-6.9, 2.93, 44.15], [-6.9, 5.9, 42.07], [-5.41, 1.44, 42.07], [-6.9, 2.93, 42.07], [-5.41, 4.42, 42.07], [-5.41, 1.45, 40.01], [-6.9, 2.93, 40.01], [-5.41, 4.42, 40.01], [-6.9, 5.91, 40.01], [-6.9, 2.94, 37.94], [-5.41, 4.43, 37.94], [-6.9, 5.91, 37.94], [-5.41, 1.45, 37.94], [-5.42, 4.44, 35.88], [-6.9, 5.92, 35.89], [-5.42, 1.46, 35.88], [-6.9, 2.95, 35.88], [-6.9, 5.93, 33.81], [-5.41, 1.47, 33.82], [-6.9, 2.96, 33.81], [-5.42, 4.44, 33.81], [-5.43, 1.47, 31.76], [-6.9, 2.95, 31.79], [-5.42, 4.47, 31.75], [-6.91, 5.95, 31.79]], "largest_force_eV_per_A": 0.068}, "run_times": ["structure search with the learned potential PET-MAD and D3 (144 atoms): 277 s on 16 vCPUs (AMD EPYC).", "r²SCAN+rVV10 potentials and edges of a bulk crystal in our DFT code, 2 runs (3 to 4 atoms): 4 to 7 s each on 16 vCPUs (AMD EPYC).", "HSE06 band edges of a bulk crystal in our DFT code, 2 runs (3 to 4 atoms): 7 to 9 s each on 16 vCPUs (AMD EPYC).", "r²SCAN+rVV10 relaxation of a slab in our DFT code, 4 runs (36 to 144 atoms): 154 to 3,740 s each on 16 vCPUs (Intel Xeon).", "r²SCAN+rVV10 single point of a slab in our DFT code (144 atoms): 319 s on 60 vCPUs (Intel Xeon).", "r²SCAN+rVV10 single point of a slab in our DFT code, 2 runs (36 to 108 atoms): 53 to 254 s each on 16 vCPUs (Intel Xeon)."]}